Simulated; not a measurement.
{"formula": "Gd3AlS6", "space_group": "Cmc2_1", "property": "magnetic ground state among collinear orders", "method": {"name": "r²SCAN", "program": "dft", "known_error": "On compounds whose moments are Gd's in our tests, it told rightly whether a magnet has a net moment or is an antiferromagnet in 74 of 88, and gave a net moment to 14 of the 68 antiferromagnets. Its competing phases and elements may have used any of our builds. Put on one zero, their energies agreed within 0.13 meV per atom in nine of ten, but about one magnetic run in fifty ended in another state."}, "notes": ["The moments are spins alone, and a site's is that within a sphere whose radius is about 0.4 of its atom's shortest bond.", "A label such as Gd1 counts that element's sites, in the structure's order.", "The gap in r²SCAN is typically 20 to 30% too narrow, by our tests."], "caution": "Some of these results are doubtful; see the notes after them.", "values": {"magnetic_order": "antiferromagnetic", "kind_of_order_is_decided_in_this_method": false, "net_moment_μB_per_formula_unit": 0.0, "site_moments_μB": {"Gd1": [6.97, -6.97], "Gd2": [6.96, -6.96]}, "list_of_orders": [{"order": "spins opposed in none of the Gd2–Gd2 pairs at 3.98 Å, all of the Gd1–Gd1 pairs at 4.21 Å, all of the Gd1–Gd2 pairs at 4.34 Å, none at 4.37 Å, all at 4.51 Å, all at 5.09 Å, none of the Gd2–Gd2 pairs at 5.34 Å and all at 5.80 Å", "energy_meV_per_magnetic_atom": -1.3}, {"order": "the ground state's order (spins opposed in none of the Gd2–Gd2 pairs at 3.98 Å, all of the Gd1–Gd1 pairs at 4.21 Å, none of the Gd1–Gd2 pairs at 4.34 Å, all at 4.37 Å, all at 4.51 Å, none at 5.09 Å, all of the Gd2–Gd2 pairs at 5.34 Å and all at 5.80 Å)", "energy_meV_per_magnetic_atom": -1.2}, {"order": "spins opposed in none of the Gd2–Gd2 pairs at 3.98 Å, all of the Gd1–Gd1 pairs at 4.21 Å, none of the Gd1–Gd2 pairs at 4.34 Å, all at 4.37 Å, none at 4.51 Å, none at 5.09 Å, none of the Gd2–Gd2 pairs at 5.34 Å and all at 5.80 Å", "energy_meV_per_magnetic_atom": -1.1}, {"order": "parallel spins", "energy_meV_per_magnetic_atom": 0}]}, "structure": {"cell": {"a": 10.781, "b": 13.388, "c": 6.495}, "sites": [["Gd", "4a", 0, 0.0999, 0], ["Gd", "8b", 0.1846, 0.3995, 0.0837], ["Al", "4a", 0, 0.3003, 0.6253], ["S", "4a", 0, 0.2833, 0.2808], ["S", "4a", 0, 0.4575, 0.7612], ["S", "8b", 0.1623, 0.0279, 0.2916], ["S", "8b", 0.163, 0.2346, 0.7941]], "relaxed_in": "r²SCAN", "starting_structure": "a guess, made by putting other elements into another crystal's structure, and relaxing or resizing it with learned potentials"}, "ground_state": {"method": "r²SCAN", "program": "dft", "energy_above_hull_meV_per_atom": 0}, "notes_on_the_results": {"notes": ["By their coarse meshes of k-points, the list's energies can be several meV off.", "The magnetic order is undecided, since the lowest states are too close to rank with confidence. One of them has a net moment of 7.0 μB per formula unit, and the values are for another. Spins are parallel out to 3.98 Å, and opposed in all of the Gd1–Gd1 pairs at 4.21 Å and in all of the Gd2–Gd2 pairs at 4.22 Å. The spins form alternating (010) layers, 2.7 to 4.0 Å apart. The pairs that S bridges at over 140° are Gd–S–Gd at 5.80 Å (151°), all opposed.", "This is the lowest state found from 18 collinear starts. The list's distances and energies, per Gd, are from rougher runs with fewer k-points, on the structure relaxed from parallel spins. With the full k-points, and relaxed only where that promised a gain, this state lies 1.2 meV per Gd below parallel spins. Relaxing this order promised next to no gain, so its structure is the one to which the parallel start relaxed. The gap depends on the order: in r²SCAN and on the same k-points, another state, with a net moment of 7.0 μB per formula unit, has a gap that is 0.05 eV narrower. In the rougher runs, an opposed order at −1.0 meV per Gd has a gap in r²SCAN that is 0.20 eV wider than parallel spins'. The list leaves out further states, from −1.0 up."]}}